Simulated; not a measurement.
{"formula": "V12Pt3Al", "space_group": "Pmmm", "property": "altermagnetism and spin splitting", "method": {"name": "r²SCAN", "program": "dft", "known_error": "Its classing of a given order agreed with a second analysis for all 137 antiferromagnets in our tests, so it is as sure as the calculated order and structure."}, "notes": ["In the calculated order, spins are opposed in all of the V2–V2 pairs at 2.37 Å and in all of the V5–V5 pairs at 2.38 Å. An element's sites are numbered as they come in the structure. The real crystal's pattern can be another.", "The values leave out spin–orbit coupling."], "caution": "The crystal's structure or ground state is in some doubt; see the notes after the results.", "structure": {"cell": {"a": 4.769, "b": 4.782, "c": 9.579}, "sites": [["V", "2i", 0.2498, 0, 0], ["V", "2j", 0.2515, 0, 0.5], ["V", "2r", 0, 0.5, 0.1211], ["V", "2r", 0, 0.5, 0.3699], ["V", "4v", 0.5, 0.2491, 0.2525], ["Pt", "1f", 0.5, 0.5, 0], ["Pt", "2q", 0, 0, 0.2485], ["Al", "1h", 0.5, 0.5, 0.5]], "relaxed_in": "r²SCAN", "starting_structure": "a guess, made by putting other elements into another crystal's structure, and relaxing or resizing it with learned potentials"}, "values": {"is_altermagnet": false, "largest_spin_moment_within_a_sphere_μB": 0.37}, "ground_state": {"method": "r²SCAN", "program": "dft", "energy_above_hull_meV_per_atom": 22, "magnetic_order": "antiferromagnetic", "kind_of_order_is_decided_in_this_method": false}, "notes_on_the_results": {"notes": ["It isn't an altermagnet, since an inversion takes one spin's atoms to the other's, which makes the two spins' bands the same at every k-point. None of the orders that were searched is one.", "The remaining notes are on the crystal's structure and ground state.", "The magnetic order is undecided, since the lowest states are too close to rank with confidence. DFT often gives a metal weak moments that the real one lacks, so this one's may not be real."]}}